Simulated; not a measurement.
{"formula": "EuAu2Cl8", "space_group": "I422", "property": "orbital make-up of the electronic states", "method": {"name": "r²SCAN+rVV10, with Löwdin's projections of the states", "program": "our DFT code", "known_error": "In our tests on 61 crystals, our DFT code and VASP agreed within 0.05 eV on a centre and 1 point on a share nine times in ten, but another choice of orbitals often changes a share by 10 to 60% of itself, and typically moves a centre by 0.1 eV, or by 0.3 for an early metal's d and 0.7 for a metal's p."}, "notes": ["Our DFT code projects the states on free atoms' orbitals, made orthogonal by Löwdin's method, and our own script averages over energy, so counts and shares are approximate.", "A shell's centre is the mean energy of the middle 80% of its filled states, over all its element's atoms, and its marks are the means around their 10% and 90% points. Its count includes its share of the bonds, so a formally empty shell has one too.", "Energies are from the Fermi level, and states are counted down to −12 eV, or −17 for Eu 5d and Cl 3p. A shell may have gaps between its marks, so its centre is a mean and needn't be a level. Weight in a distant band can pull a mark far out, and the centre too.", "Densities of states are of both spins, and are converged to about 5%, except beside narrow peaks and in dips. Those at the Fermi level are averaged over about 0.1 eV, so beside a steep edge they take in its tail.", "The rest of the states lies in shells that aren't named, such as most elements' outer s, or in no orbital, as between the atoms. Most metals' empty p shells aren't projected on, so their neighbours' counts and shares take in part of that weight.", "The d shell of Eu is wide enough to take in part of the neighbours' states, so its weight in the filled states and at the Fermi level can be too high.", "These states are calculated without spin–orbit coupling, which would split Au 5d and Eu 4f.", "The remaining notes are on the crystal's structure and ground state.", "r²SCAN can make the volume of a compound of divalent Eu 5% too small."], "caution": "The crystal's structure or ground state is in some doubt; see the notes after the results.", "structure": {"cell": {"a": 6.795, "c": 12.183}, "sites": [["Eu", "2a", 0, 0, 0], ["Au", "4d", 0, 0.5, 0.25], ["Cl", "16k", 0.1763, 0.3286, 0.8828]], "relaxed_in": "r²SCAN+rVV10", "starting_structure": "a guess, made by putting other elements into another crystal's structure, and relaxing or resizing it with learned potentials"}, "values": {"filled_shells": {"Eu 5d": {"electrons_per_atom": 1.4, "centre_eV": null, "lower_mark_eV": null, "upper_mark_eV": -2.3}, "Eu 4f": {"electrons_per_atom": 6.6, "centre_eV": -0.35, "lower_mark_eV": -0.5, "upper_mark_eV": -0.1}, "Au 5d": {"electrons_per_atom": 9.1, "centre_eV": -4.81, "lower_mark_eV": -6.7, "upper_mark_eV": -2.3}, "Cl 3p": {"electrons_per_atom": 5.4, "centre_eV": -3.31, "lower_mark_eV": -6.0, "upper_mark_eV": -1.9}}, "states_at_the_fermi_level_per_eV_per_atom": 0.55, "mean_states_per_eV_per_atom_in_ranges_from_the_fermi_level": {"−1.5 to 0 eV": 0.42, "−0.3 to 0 eV": 1.09, "0 to 0.3 eV": null, "0 to 1.5 eV": 0.25}, "shares_at_the_fermi_level_percent": {"Eu 4f": 72, "Cl 3p": 16, "Au 5d": 9, "Eu 5d": 1, "the rest": 2}, "states_at_the_fermi_level_per_eV_per_atom_of_its_element": {"Eu 5d": 0.084, "Eu 4f": 4.4, "Au 5d": 0.26, "Cl 3p": 0.12}}, "ground_state": {"method": "r²SCAN+rVV10", "program": "our DFT code", "energy_above_hull_meV_per_atom": 5, "magnetic_order": "antiferromagnetic"}, "notes_on_the_results": {"notes": ["Part of Eu 5d lies far down, among the s bands, which pull its lower mark down to −15.9 eV, and can pull its centre too, which comes out at −6.54 eV, so neither is given as a value.", "No value is given for the mean density of states from 0 to 0.3 eV, since the k-mesh may be too coarse for it.", "Within 1.5 eV of the Fermi level the density of states, per eV and atom and averaged over about 0.1 eV, is highest (1.49) at −0.45 eV. It stays above half of that from −0.58 to −0.18 eV. Unaveraged, it is under 0.002, as in a gap or a very light band, from about −1.61 to −0.51 eV.", "The remaining notes are on the crystal's structure and ground state.", "r²SCAN puts europium's filled 4f states too high, which often closes a gap. In that functional the crystal's electrons nearly fill whole bands, so the real one may well be a semiconductor.", "r²SCAN+rVV10 can choose the wrong magnetic order in a metal."]}, "run_times": {"this_property": ["Our DFT code, r²SCAN+rVV10 single point with density of states (22 atoms, 108 k-points, 600-point k-mesh for the density of states, spin-polarised): 3.8 min on 16 vCPUs (Intel Xeon)."]}}